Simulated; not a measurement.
{"series": "Single impacts of Cl at 25 eV on bare Mo(110), along the normal", "what_changes": "the aim", "about": "These values are gathered from the members' own records, and the series may have further members that aren't given here. A pair of members is compared in the methods that have both. The methods disagree on it if two put it in opposite orders, each by more than any stated margin, and it's otherwise too close to tell if one is within that margin. Signs are counted likewise. A percentage is null where the mean size is within the margin. Agreement between methods doesn't show that they're right.", "quantities": [{"quantity": "the share of its energy that the projectile takes away, in %", "methods_and_checks": ["Each value is from one trajectory of a neutral atom into a slab at rest, by Born–Oppenheimer dynamics in VASP in the functional that is named. It hasn't been checked against measurements. The periodic cells are small, which can change what leaves and the damage. Such cells were tested against much larger ones with Ar, on a learned potential. Where either cell lost an atom off its top, both lost as many in about 70%. The counts of broken bonds differed by 28% of their mean. Bonds are judged by distance."], "members": [{"member": "a point 0.1 Å from the highest Mo atom", "note": "In r²SCAN: The Cl is reflected, and keeps 4.90 eV (19.6% of its energy). Nothing else leaves within 376 fs. No bond is left broken or new.", "r²SCAN": 19.6}, {"member": "point 1 of an evenly scattered sequence", "note": "In r²SCAN: The Cl is reflected, and keeps 6.43 eV (25.7% of its energy). Nothing else leaves within 341 fs. No bond is left broken or new.", "r²SCAN": 25.7}]}, {"quantity": "the projectile's greatest depth beneath the host's highest atom, in Å", "methods_and_checks": ["Each value is from one trajectory of a neutral atom into a slab at rest, by Born–Oppenheimer dynamics in VASP in the functional that is named. It hasn't been checked against measurements."], "members": [{"member": "a point 0.1 Å from the highest Mo atom", "r²SCAN": -1.34}, {"member": "point 1 of an evenly scattered sequence", "r²SCAN": -0.85}]}, {"quantity": "the greatest kinetic energy of any of the slab's atoms, in eV", "methods_and_checks": ["Each value is from one trajectory of a neutral atom into a slab at rest, by Born–Oppenheimer dynamics in VASP in the functional that is named. It hasn't been checked against measurements."], "members": [{"member": "a point 0.1 Å from the highest Mo atom", "r²SCAN": 18.45}, {"member": "point 1 of an evenly scattered sequence", "r²SCAN": 10.75}]}, {"quantity": "the potential energy at the step with the greatest force on the projectile, in eV", "methods_and_checks": ["Single points in VASP on structures from one r²SCAN trajectory for each member, counted from the slab at rest and the projectile far away. All the methods share those structures, and what an impact leaves is partly chance, so their agreement doesn't make a jump between members a trend. No such energy has been checked against a measurement."], "members": [{"member": "a point 0.1 Å from the highest Mo atom", "r²SCAN": 18.47, "r²SCAN+rVV10": 18.28, "PBEsol": 17.59, "RPBE": 19.06}, {"member": "point 1 of an evenly scattered sequence", "r²SCAN": 11.38, "r²SCAN+rVV10": 11.18, "PBEsol": 10.49, "RPBE": 12.09}], "agreement": {"margin": 0.2, "all methods": {"on_each_member's_sign": {"agree": 2, "disagree": 0}, "on_each_pair's_order": {"agree": 1, "disagree": 0}}, "r²SCAN+rVV10 against r²SCAN": {"on_each_member's_sign": {"agree": 2, "disagree": 0}, "on_each_pair's_order": {"agree": 1, "disagree": 0}, "mean_difference": -0.195, "mean_absolute_difference_as_percent_of_the_mean_size": 1.3, "mean_absolute_difference_in_changes_between_members_as_percent_of_their_mean_size": 0.1}, "PBEsol against r²SCAN": {"on_each_member's_sign": {"agree": 2, "disagree": 0}, "on_each_pair's_order": {"agree": 1, "disagree": 0}, "mean_difference": -0.885, "mean_absolute_difference_as_percent_of_the_mean_size": 5.9, "mean_absolute_difference_in_changes_between_members_as_percent_of_their_mean_size": 0.1}, "RPBE against r²SCAN": {"on_each_member's_sign": {"agree": 2, "disagree": 0}, "on_each_pair's_order": {"agree": 1, "disagree": 0}, "mean_difference": 0.65, "mean_absolute_difference_as_percent_of_the_mean_size": 4.4, "mean_absolute_difference_in_changes_between_members_as_percent_of_their_mean_size": 1.7}}}]}